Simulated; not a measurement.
{"formula": "FrMg4P3", "space_group": "P4/mmm", "property": "Bader charges", "method": {"name": "r²SCAN+rVV10, with Bader's analysis of the density", "program": "our DFT code", "known_error": "In our tests on over 100 crystals, our DFT code's and VASP's mean charges of an element differed by 0.01 e in the median, and by about 0.3 e at most, in perchlorates, where our DFT code's match a calculation with all the electrons."}, "notes": ["Sites are numbered by element in the order of the structure's list, and are given only where an element's atoms differ by 0.05 e or more.", "A Bader charge is not an oxidation state: in a salt it's usually smaller, and in an alloy it also counts how the atoms share the space.", "Our own script averages the atoms' charges, and gives any maximum of the density on a bond between two like atoms of a non-metal or metalloid to those atoms.", "The values leave out spin–orbit coupling.", "The remaining notes are on the crystal's structure and ground state.", "Nearly all the compounds of Fr from which the hull is built are copies of like elements' compounds, so a missing competing phase is likelier than usual.", "The gap in r²SCAN+rVV10 is typically 20 to 30% too narrow, by our tests."], "values": {"mean_charges_e": {"Fr": 0.78, "Mg": 1.6, "P": -2.39}, "charges_of_unlike_sites_e": {"P1": -2.57, "P2": -2.31}, "mean_basin_volumes_Å3": {"Fr": 42.7, "Mg": 6.6, "P": 44.1}}, "structure": {"cell": {"a": 4.366, "c": 10.581}, "sites": [["Fr", "1a", 0, 0, 0], ["Mg", "4i", 0, 0.5, 0.3467], ["P", "1b", 0, 0, 0.5], ["P", "2h", 0.5, 0.5, 0.2288]], "relaxed_in": "r²SCAN+rVV10", "starting_structure": "a guess, made by putting other elements into another crystal's structure, with its cell estimated from like compounds, by learned potentials and a fit to DFT's volumes"}, "ground_state": {"method": "r²SCAN+rVV10", "program": "our DFT code", "energy_above_hull_meV_per_atom": 0, "magnetic_order": "none"}, "run_times": {"this_property": ["Our DFT code, r²SCAN+rVV10 single point with Bader charges (8 atoms, 196 k-points): 17 s on 4 vCPUs (Intel Xeon)."]}}